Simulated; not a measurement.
{"formula": "LuBiO4", "space_group": "I4_1/a", "property": "dielectric response", "method": {"name": "r²SCAN perturbation theory, at 0 K", "program": "dft", "known_error": "In our tests of r²SCAN on salts of Pb or Bi, without spin–orbit coupling, no electronic permittivity under 10 was compared with a measurement."}, "notes": ["The indices and the reflectance, at normal incidence, hold well below the gap and above the vibrations, and the polarisability is by Clausius and Mossotti's relation. A single permittivity is a mean over directions, and the single index and the reflectance follow from the mean electronic permittivity. The principal indices are listed lowest first, and the birefringence is their spread.", "Tensors have x along a and y in the plane of a and b, and a Born tensor is that of the atom at its site's listed position, with a row for each direction of the field.", "The listed frequencies are harmonic, at Γ and transverse, with each degenerate set given once, and a negative one is imaginary. Stability away from Γ wasn't calculated.", "The remaining notes are on the crystal's structure and ground state.", "The gap in r²SCAN is typically 20 to 30% too narrow, by our tests."], "caution": "Some of these results are doubtful; see the notes after them.", "structure": {"origin_choice": 2, "cell": {"a": 5.263, "c": 11.012}, "sites": [["Lu", "4a", 0, 0.25, 0.125], ["Bi", "4b", 0, 0.25, 0.625], ["O", "16f", 0.2045, -0.01, 0.7208]], "relaxed_in": "r²SCAN", "starting_structure": "a guess, made by putting other elements into a known structure and scaling its cell"}, "values": {"static_permittivity": null, "electronic_permittivity": 6.07, "ionic_permittivity": null, "refractive_index": 2.46, "principal_refractive_indices": [2.368, 2.51, 2.51], "birefringence": 0.142, "reflectance_below_the_gap": 0.179, "electronic_polarisability_Å3_per_formula_unit": 11.4, "static_permittivity_tensor": null, "electronic_permittivity_tensor": [[6.3, 0, 0], [0, 6.3, 0], [0, 0, 5.61]], "born_charges_e": [{"site": "Lu", "mean": 4.06, "tensor": [[4.27, -0.32, 0], [0.32, 4.27, 0], [0, 0, 3.65]]}, {"site": "Bi", "mean": 4.91, "tensor": [[4.7, 0.45, 0], [-0.45, 4.7, 0], [0, 0, 5.35]]}, {"site": "O", "mean": -2.24, "tensor": [[-2.24, 0.28, -0.01], [0.34, -2.24, 0.08], [-0.02, 0.26, -2.25]]}], "infrared_active_frequencies_cm-1": [-32, 83, 165, 192, 365, 387, 561, 595], "permittivity_that_each_adds": null, "other_optical_frequencies_cm-1": [72, 104, 154, 168, 225, 234, 295, 298, 323, 414, 459, 525, 608, 610, 614, 644], "highest_polar_longitudinal_frequency_cm-1": 633}, "ground_state": {"method": "r²SCAN", "program": "dft", "energy_above_hull_meV_per_atom": 7, "magnetic_order": "none"}, "notes_on_the_results": {"notes": ["The least direct gap is only 1.20 eV in r²SCAN, whose gaps are usually too narrow, and spin–orbit coupling is left out, so the electronic permittivity and the figures that follow from it may be far off.", "The static permittivity is too unsure to count as a result. A vibration at Γ is imaginary, at 32i cm⁻¹, so in r²SCAN the crystal would distort, unless zero-point motion or heat holds it. The ions' response holds only at a minimum. Moving the atoms along the vibration at 32i cm⁻¹ would lower the space group to I4_1. From the electrons and the real vibrations alone, the static permittivity would be 50.2 in the plane of a and b and 16.7 along c, with a mean of 39.1. That leaves out a polar vibration that came out imaginary or at zero, so a real crystal's value may be far higher for a field along that vibration's dipole.", "The lowest optical vibration's kinetic energy is 41% Bi, 34% O and 24% Lu, and the highest one's 96% O.", "The structure's symmetry forbids piezoelectricity.", "The remaining notes are on the crystal's structure and ground state.", "The crystal's relaxation moved far from the starting structure.", "The crystal lies 7 meV per atom above another structure of this formula, one built by analogy with a form of LuNbO₄, in space group P2/c."]}, "run_times": {"this_property": ["r²SCAN DFPT Γ-point phonons, permittivity and Born charges with their ground state (12 atoms, 144 k-points, further k-points of its own for the field's response): 95 s on 16 vCPUs (Intel Xeon).", "r²SCAN DFPT Γ-point phonons with their ground state (12 atoms, 600 k-points): 1.8 min on 16 vCPUs (Intel Xeon).", "Together these used 54 vCPU-minutes."]}}